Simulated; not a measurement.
{"formula": "Ca6Au5P", "space_group": "Immm", "property": "Bader charges", "method": {"name": "r²SCAN, with Bader's analysis of the density", "program": "our DFT code", "known_error": "In our tests on over 100 crystals, our DFT code's and VASP's mean charges of an element differed by 0.01 e in the median, and by about 0.3 e at most, in perchlorates, where our DFT code's match a calculation with all the electrons."}, "notes": ["A Bader charge is not an oxidation state: in a salt it's usually smaller, and in an alloy it also counts how the atoms share the space.", "Our own script averages the atoms' charges, and gives any maximum of the density on a bond between two like atoms of a non-metal or metalloid to those atoms.", "Electrons between the atoms, as in an electride, count as an atom's unless the density has a maximum there.", "The values leave out spin–orbit coupling."], "structure": {"cell": {"a": 5.02, "b": 7.21, "c": 15.359}, "sites": [["Ca", "4g", 0, 0.2621, 0], ["Ca", "8l", 0, 0.2425, 0.3389], ["Au", "2b", 0, 0.5, 0.5], ["Au", "4i", 0, 0, 0.1652], ["Au", "4j", 0.5, 0, 0.3165], ["P", "2c", 0.5, 0.5, 0]], "relaxed_in": "r²SCAN", "starting_structure": "a guess, made by putting other elements into a known structure and scaling its cell"}, "values": {"mean_charges_e": {"Ca": 1.4, "Au": -1.31, "P": -1.83}, "mean_basin_volumes_Å3": {"Ca": 13.7, "Au": 32.5, "P": 33.1}}, "ground_state": {"method": "r²SCAN", "program": "our DFT code", "energy_above_hull_meV_per_atom": 49, "magnetic_order": "none"}, "run_times": {"this_property": ["Our DFT code, r²SCAN single point with Bader charges (12 atoms, 320 k-points): 17 s on 16 vCPUs (Intel Xeon)."]}}